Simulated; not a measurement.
{"formula": "CaAl4S7", "space_group": "Pmn2_1", "property": "Bader charges", "method": {"name": "r²SCAN, with Bader's analysis of the density", "program": "our DFT code", "known_error": "In our tests on over 100 crystals, our DFT code's and VASP's mean charges of an element differed by 0.01 e in the median, and by about 0.3 e at most, in perchlorates, where our DFT code's match a calculation with all the electrons."}, "notes": ["Sites are numbered by element in the order of the structure's list, and are given only where an element's atoms differ by 0.05 e or more.", "A Bader charge is not an oxidation state: in a salt it's usually smaller, and in an alloy it also counts how the atoms share the space.", "Our own script averages the atoms' charges, and gives any maximum of the density on a bond between two like atoms of a non-metal or metalloid to those atoms.", "The remaining notes are on the crystal's structure and ground state.", "The gap in r²SCAN is typically 20 to 30% too narrow, by our tests."], "values": {"mean_charges_e": {"Ca": 1.6, "Al": 2.35, "S": -1.57}, "charges_of_unlike_sites_e": {"S1": -1.53, "S2": -1.56, "S3": -1.56, "S4": -1.62}, "mean_basin_volumes_Å3": {"Ca": 16.1, "Al": 5.2, "S": 34.8}}, "structure": {"cell": {"a": 15.119, "b": 6.263, "c": 6.065}, "sites": [["Ca", "2a", 0, 0.0793, 0], ["Al", "4b", 0.1203, 0.6522, 0.2228], ["Al", "4b", 0.2493, 0.8352, 0.7341], ["S", "2a", 0, 0.812, 0.3603], ["S", "4b", 0.1184, 0.7286, 0.8612], ["S", "4b", 0.1191, 0.3064, 0.3114], ["S", "4b", 0.2448, 0.8176, 0.3543]], "relaxed_in": "r²SCAN", "starting_structure": "a guess, made by putting other elements into another crystal's structure, and relaxing or resizing it with learned potentials"}, "ground_state": {"method": "r²SCAN", "program": "our DFT code", "energy_above_hull_meV_per_atom": 53, "magnetic_order": "none"}, "notes_on_the_results": {"notes": ["The basins leave out 2% of the cell, where the density is under 0.001 electrons per bohr³."]}, "run_times": {"this_property": ["Our DFT code, r²SCAN single point with Bader charges (24 atoms, 72 k-points): 21 s on 16 vCPUs (AMD EPYC)."]}}